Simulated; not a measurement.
{"material": "P-4m2 InGaP₂(112) [zincblende (110)] on Fm-3m Rb₂Se(110)", "family": "junctions of semiconductors and insulators", "design": {"substrate": "Rb2Se", "film": "InGaP2", "fit": 1}, "method": "One abrupt interface between two stoichiometric slabs in vacuum, at 0 K, with the film strained to the substrate. Indices are on the axes of each space group's standard setting. Each crystal was relaxed beforehand in r²SCAN+rVV10 in VASP. The learned potential PET-MAD ranked its faces and endings, and with D3 chose the arrangement, and but for magnetic metals and some other magnets set the film's thinning and inner displacements and each slab's far face, which DFT holds as they are. r²SCAN+rVV10 in our DFT code (PAW, 480 eV, dipole correction) relaxed up to 6 Å on each side of the interface, and the same atoms of each slab alone, for up to three pairs of endings. The values are those of the pair with the highest work of separation less the cost of its two cuts, which is the potential's less what the bare slabs gain in DFT. Band edges are those of the unstrained bulk crystals in HSE06, plus any spin–orbit shift from r²SCAN in VASP, lined up by the atoms' potentials in each slab's middle, and followed to the interface along any field there.", "check_against_measurements": {"summary": "The valence offsets were compared with published measurements on 103 pairs, whatever face was measured, and the conduction offsets on 40, many of them derived from measured gaps. They were 0.91 and 0.93 eV off (root mean square). Half of the valence offsets were within 0.38 eV, but 19 missed by over 1 eV, and the worst by 3.9 eV. Sorted afterwards, those with a face that is said to be made neutral by a partly filled plane, or with a warning of a field, did no better than predicting no change, and those with a gap of over 6 eV were about 1.2 eV off. The work and the dipole are unchecked. About a fifth of the library was added after this comparison: most of its magnets, ordered alloys and semimetals, every crystal of over 24 atoms, and those with Pr, Nd or a noble gas.", "properties": {"valence offset": {"bar": "missed, with a mean error in a change of 0.92 eV, against a bar of 0.35 and 1.76 for predicting no change", "least_change_taken_as_resolved": "0.95 eV"}, "conduction offset": {"bar": "missed, with a mean error in a change of 0.70 eV, against a bar of 0.35 and 1.42 for predicting no change", "least_change_taken_as_resolved": "0.95 eV"}}}, "known_limit": "Our DFT code often warns that a k-mesh, which is shifted off Γ, lacks the crystal's symmetry. For 107 bulk crystals with that warning, the HSE06 gaps were within 0.1 eV of VASP's. Its effect on the slabs is untested.", "warnings": ["InGaP₂ is a small ordered cell, which stands for a crystal whose mixed atoms are usually disordered. Its gap and band edges may differ from a random one's by a few tenths of an eV.", "Nothing tests how far the two crystals would react in time, or whether this interface could be grown. Other faces, endings or oxygen contents can give very different values."], "caution": "Some of these results are doubtful; see the notes after them.", "substrate": {"formula": "Rb2Se", "space_group": "Fm-3m", "lattice_lengths_A": [7.993, 7.993, 7.993], "face": "(110)", "cells_in_the_ending": 1, "outer_planes_before_relaxing": "Rb₂Se, Rb₂Se at 2.8 Å", "on_the_relaxed_bare_face": "each element's outermost atom lies at a depth of 0.0 Å for Rb and 0.2 Å for Se", "hse06_gap_eV": 2.63, "r2scan_rvv10_gap_without_spin_orbit_coupling_eV": 2.12, "spin_orbit_coupling_included": true, "bare_ionisation_energy_eV": 4.11, "bare_electron_affinity_eV": 1.48}, "film": {"formula": "InGaP2", "space_group": "P-4m2", "lattice_lengths_A": [3.985, 3.985, 5.709], "face": "(112)", "cells_in_the_ending": 1, "outer_planes_before_relaxing": "InGaP₂, InGaP₂ at 2.1 Å", "on_the_relaxed_bare_face": "each element's outermost atom lies at a depth of 0.0 Å for P, 0.7 Å for In and 0.8 Å for Ga", "note": "The lattice lengths are the unstrained crystal's, and the bare levels the strained film's.", "hse06_gap_eV": 1.78, "r2scan_rvv10_gap_without_spin_orbit_coupling_eV": 1.39, "spin_orbit_coupling_included": true, "bare_ionisation_energy_eV": 5.56, "bare_electron_affinity_eV": 3.78}, "fit": "1 cell of InGaP₂(112) on 1 of Rb₂Se(110), with [1-10] along [1-10], in 45.2 Å² and 65 atoms; the film is strained by +0.3% and −0.4% in the plane and +0.0% along its normal", "values": {"valence_offset_eV": 0.89, "conduction_offset_eV": 0.04, "work_of_separation_J_per_m2": 0.72, "shortest_distance_across_A": 2.64, "interface_dipole_eV": 2.35, "alignment": "between types I and II, as the two conduction edges are nearly level"}, "standard_errors": {}, "definitions": {"valence_offset_eV": "The film's valence edge less the substrate's.", "conduction_offset_eV": "The film's conduction edge less the substrate's.", "work_of_separation_J_per_m2": "The energy to part the interface into two relaxed slabs, with the film still strained.", "shortest_distance_across_A": "The shortest distance between an atom of the substrate and one of the film.", "interface_dipole_eV": "How far joining raises the film's levels against the substrate's, from where a common vacuum level puts them."}, "search": ["the learned potential PET-MAD, with D3's dispersion, relaxed 32 placings, and has a work of separation of 0.75 J/m² for this one", "Rb₂Se ends, before relaxing and in one cell of its face, in Rb₂Se, Rb₂Se at 2.8 Å", "InGaP₂ ends, before relaxing and in one cell of its face, in InGaP₂, InGaP₂ at 2.1 Å", "InGaP₂'s indices are on its ordered cell's axes, and its (112) is the (110) face of its parent zincblende"], "other_endings": [], "bonding": "shortest distance across 2.64 Å (In–Se, the film's atom first); contacts within 1.17 times their covalent radii and 0.7 Å of both atoms' shortest: In–Se 2.2 per nm² at 2.64 Å, P–Rb 6.6 per nm² at 3.23–3.57 Å, Ga–Rb 2.2 per nm² at 3.59 Å", "structure": {"cell_A": [[5.652, 0.0, 0.0], [0.0, 7.993, 0.0], [0.0, 0.0, 53.76]], "symbols": "Rb Rb Se Rb Rb Se Rb Rb Se Rb Rb Se Rb Rb Se Rb Rb Se Rb Rb Se P In Ga P P In Ga P P In Ga P P In Ga P P In Ga P P In Ga P P In Ga P P In Ga P P In Ga P P In Ga P P In Ga P", "substrate_atoms": 21, "positions_from_the_learned_potential_A": [[2.82, 1.88, 6.99], [2.82, 6.1, 6.99], [5.64, 7.99, 7.2], [5.65, 5.97, 9.9], [5.65, 2.02, 9.9], [2.82, 4.0, 9.75], [2.83, 2.0, 12.68], [2.83, 5.99, 12.68], [0.0, 0.0, 12.68], [0.0, 5.99, 15.5], [0.0, 2.0, 15.5], [2.83, 4.0, 15.5], [2.83, 2.0, 18.33], [2.83, 5.99, 18.33], [0.0, 0.0, 18.33], [0.09, 5.88, 21.03], [5.6, 1.96, 21.22], [2.83, 3.97, 21.14], [1.86, 3.05, 24.44], [3.25, 6.46, 23.48], [0.48, 7.93, 23.87], [3.99, 5.57, 46.77], [5.08, 3.42, 46.1], [5.05, 7.5, 46.04], [3.77, 1.35, 46.61], [1.21, 7.54, 44.55], [2.63, 5.45, 44.59], [2.62, 1.45, 44.52], [1.22, 3.36, 44.37], [4.03, 1.52, 42.57], [5.44, 7.41, 42.45], [5.44, 3.44, 42.45], [4.0, 5.34, 42.42], [1.22, 3.5, 40.55], [2.63, 1.41, 40.47], [2.64, 5.41, 40.47], [1.21, 7.31, 40.39], [4.04, 5.47, 38.55], [5.45, 3.38, 38.47], [5.46, 7.38, 38.46], [4.04, 1.29, 38.38], [1.22, 7.44, 36.54], [2.63, 5.35, 36.46], [2.64, 1.36, 36.46], [1.21, 3.26, 36.38], [4.04, 1.42, 34.54], [5.45, 7.32, 34.46], [5.46, 3.33, 34.45], [4.04, 5.24, 34.37], [1.22, 3.39, 32.53], [2.63, 1.3, 32.45], [2.64, 5.3, 32.45], [1.21, 7.21, 32.37], [4.01, 5.38, 30.51], [5.44, 3.31, 30.48], [5.46, 7.27, 30.42], [4.05, 1.2, 30.38], [1.18, 7.36, 28.46], [2.66, 5.33, 28.34], [2.63, 1.22, 28.48], [1.26, 3.19, 28.41], [3.79, 1.34, 26.45], [5.39, 7.38, 26.35], [5.05, 3.16, 27.04], [4.13, 5.12, 26.26]], "relaxed_positions_A": [[2.82, 1.88, 6.99], [2.82, 6.1, 6.99], [5.64, 7.99, 7.2], [5.65, 5.97, 9.9], [5.65, 2.02, 9.9], [2.82, 4.0, 9.75], [2.83, 2.0, 12.68], [2.83, 5.99, 12.68], [0.0, 0.0, 12.68], [0.0, 5.99, 15.5], [0.0, 2.0, 15.5], [2.83, 4.0, 15.5], [2.83, 2.0, 18.33], [2.83, 5.99, 18.33], [0.0, 0.0, 18.33], [0.09, 5.89, 21.04], [5.6, 1.96, 21.22], [2.83, 3.98, 21.12], [1.86, 3.05, 24.44], [3.23, 6.49, 23.48], [0.46, 7.94, 23.86], [4.0, 5.57, 46.77], [5.08, 3.42, 46.11], [5.06, 7.5, 46.04], [3.77, 1.36, 46.62], [1.21, 7.54, 44.56], [2.64, 5.46, 44.6], [2.63, 1.46, 44.52], [1.22, 3.37, 44.38], [4.04, 1.52, 42.58], [5.44, 7.41, 42.45], [5.44, 3.45, 42.45], [4.0, 5.34, 42.43], [1.22, 3.5, 40.56], [2.63, 1.41, 40.48], [2.64, 5.41, 40.48], [1.22, 7.32, 40.39], [4.04, 5.48, 38.55], [5.46, 3.38, 38.47], [5.47, 7.38, 38.47], [4.04, 1.3, 38.39], [1.22, 7.45, 36.55], [2.63, 5.36, 36.47], [2.64, 1.36, 36.46], [1.22, 3.27, 36.38], [4.04, 1.43, 34.54], [5.46, 7.33, 34.46], [5.47, 3.33, 34.46], [4.04, 5.24, 34.38], [1.22, 3.4, 32.54], [2.63, 1.31, 32.46], [2.64, 5.31, 32.45], [1.22, 7.21, 32.37], [4.01, 5.38, 30.5], [5.43, 3.31, 30.48], [5.47, 7.26, 30.43], [4.06, 1.19, 30.39], [1.18, 7.36, 28.46], [2.66, 5.32, 28.33], [2.64, 1.22, 28.48], [1.27, 3.18, 28.41], [3.79, 1.34, 26.45], [5.4, 7.38, 26.35], [5.05, 3.16, 27.05], [4.13, 5.11, 26.26]], "largest_force_eV_per_A": 0.016}, "notes_on_the_results": {"warnings": ["The joined cell has rearranged, moving an atom of Rb in Rb₂Se by 1.5 Å, and another search could end elsewhere."]}, "run_times": ["structure search with the learned potential PET-MAD and D3 (65 atoms): 163 s on 16 vCPUs (Intel Xeon).", "r²SCAN+rVV10 potentials and edges of a bulk crystal in our DFT code, 2 runs (3 to 4 atoms): 5 s each on 16 vCPUs (AMD EPYC).", "HSE06 band edges of a bulk crystal in our DFT code, 2 runs (3 to 4 atoms): 5 to 8 s each on 16 vCPUs (AMD EPYC).", "r²SCAN+rVV10 relaxation of a slab in our DFT code, 3 runs (21 to 65 atoms): 21 to 111 s each on 16 vCPUs (AMD EPYC).", "r²SCAN+rVV10 single point of a slab in our DFT code, 3 runs (21 to 65 atoms): 13 to 81 s each on 16 vCPUs (AMD EPYC, Intel Xeon)."]}